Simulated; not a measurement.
{"series": "Ions by the loss of L from Mo(CO)4L (L neutral), in the gas", "what_changes": "the ligand L", "about": "These values are gathered from the members' own records, and the series may have further members that aren't given here. A pair of members is compared in the methods that have both. The methods disagree on it if two put it in opposite orders, each by more than any stated margin, and it's otherwise too close to tell if one is within that margin. Signs are counted likewise. A percentage is null where the mean size is within the margin. Agreement between methods doesn't show that they're right.", "quantities": [{"quantity": "the threshold at 0 K of dissociative attachment, with the electron on what is lost, in eV", "methods_and_checks": ["A threshold is the least energy that an electron has to bring for the parts at rest, with no barrier or resonance calculated, and a negative one means that the step gives out energy. Single points in PySCF, in a triple-zeta basis with diffuse functions (quadruple zeta for CCSD(T)), on ωB97X-D3(BJ) structures, with a shared spin–orbit shift and, unless the value is vertical, zero-point energy. A member may never have been made. Each ion has the lowest form that any start reached. Other isomers weren't searched for, and may lie lower. Thresholds of attachment aren't checked against measurements."], "members": [{"member": "e⁻ + Mo(CO)4(CNMe) → Mo(CO)4 + CNMe⁻ (as loosely held pieces) (L = CNMe, methyl isocyanide)", "note": "CNMe⁻ has 1 stretched or broken N–C bond (3.40 Å). Without the long bond, its pieces are CN (Hirshfeld charge -0.92) and CH3 (Hirshfeld charge -0.08). So this value isn't comparable with an intact ion's.", "ωB97M-V": 1.93, "PBE0-D3(BJ)": 2.2, "r²SCAN-D4": 1.99, "B2GP-PLYP-D3(BJ)": 2.1}, {"member": "e⁻ + Mo(CO)4(PF3) → Mo(CO)4 + PF3⁻ (L = PF3, trifluorophosphine)", "ωB97M-V": 1.85, "PBE0-D3(BJ)": 1.76, "r²SCAN-D4": 1.69, "B2GP-PLYP-D3(BJ)": 1.99}], "agreement": {"margin": 0.05, "all methods": {"on_each_member's_sign": {"agree": 2, "disagree": 0}, "on_each_pair's_order": {"agree": 1, "disagree": 0}}, "PBE0-D3(BJ) against ωB97M-V": {"on_each_member's_sign": {"agree": 2, "disagree": 0}, "on_each_pair's_order": {"agree": 1, "disagree": 0}, "mean_difference": 0.09, "mean_absolute_difference_as_percent_of_the_mean_size": 9.5, "mean_absolute_difference_in_changes_between_members_as_percent_of_their_mean_size": 450.0}, "r²SCAN-D4 against ωB97M-V": {"on_each_member's_sign": {"agree": 2, "disagree": 0}, "on_each_pair's_order": {"agree": 1, "disagree": 0}, "mean_difference": -0.05, "mean_absolute_difference_as_percent_of_the_mean_size": 5.8, "mean_absolute_difference_in_changes_between_members_as_percent_of_their_mean_size": 275.0}, "B2GP-PLYP-D3(BJ) against ωB97M-V": {"on_each_member's_sign": {"agree": 2, "disagree": 0}, "on_each_pair's_order": {"agree": 1, "disagree": 0}, "mean_difference": 0.155, "mean_absolute_difference_as_percent_of_the_mean_size": 8.2, "mean_absolute_difference_in_changes_between_members_as_percent_of_their_mean_size": 37.5}}}]}